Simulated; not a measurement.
{"series": "The size of Bi on a site of Hf in crystals with a gap, at the charge -1", "what_changes": "the host", "about": "These values are gathered from the members' own records, and the series may have further members that aren't given here. A pair of members is compared in the methods that have both. The methods disagree on it if two put it in opposite orders, each by more than any stated margin, and it's otherwise too close to tell if one is within that margin. Signs are counted likewise. A percentage is null where the mean size is within the margin. Agreement between methods doesn't show that they're right.", "quantities": [{"quantity": "the relaxation volume with the Fermi level tied to the valence band's edge, in Å³", "methods_and_checks": ["Plane-wave PAW DFT, from supercells' stresses, with each method on its own lattice. Against measurements, and as a share of their mean size, HSE06 missed the volumes of 12 dopants in Si, Ge, GaAs and diamond by 20% on average, the pressure shifts of 16 levels in Si, Ge, GaAs and InP by 19%, and the traceless dipoles of 6 defects in Si and diamond by 26%, with every clear sign right. Most of those levels' shifts are largely the band's own. No other host was checked, and so no oxide or nitride."], "members": [{"member": "monoclinic HfO2", "HSE06": 12.1, "DD-r²SCAN": 12.7, "r²SCAN": 12.6}, {"member": "zircon-type HfSiO4", "HSE06": 14.6, "DD-r²SCAN": 14.2, "r²SCAN": 14.7}], "agreement": {"margin": 0.7, "all methods": {"on_each_member's_sign": {"agree": 2, "disagree": 0}, "on_each_pair's_order": {"agree": 1, "disagree": 0}}, "DD-r²SCAN against HSE06": {"on_each_member's_sign": {"agree": 2, "disagree": 0}, "on_each_pair's_order": {"agree": 1, "disagree": 0}, "mean_difference": 0.1, "mean_absolute_difference_as_percent_of_the_mean_size": 3.7, "mean_absolute_difference_in_changes_between_members_as_percent_of_their_mean_size": 40.0}, "r²SCAN against HSE06": {"on_each_member's_sign": {"agree": 2, "disagree": 0}, "on_each_pair's_order": {"agree": 1, "disagree": 0}, "mean_difference": 0.3, "mean_absolute_difference_as_percent_of_the_mean_size": 2.2, "mean_absolute_difference_in_changes_between_members_as_percent_of_their_mean_size": 16.0}}}]}